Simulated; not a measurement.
{"fragment": "Al", "formula": "Al", "covered_by": "F*, about 13.8 a nm²", "face": "RhAl(110)", "about": "Part of a network of reactions for the thermal atomic layer deposition of RhAl on itself. The slab was cut from the crystal at rev-vdW-DF2's lattice (a = 2.990 Å), and is 6.4 Å thick, with its lowest 50% of atoms held and Al and Rh outermost. In rev-vdW-DF2 it had the lowest surface energy of 8 endings of 5 low-index faces that aren't polar, each in its smallest cell, at chemical potentials midway between those of the film's equilibria with its two neighbouring solids. In rev-vdW-DF2's tests of this slab with Cl, CO and an adatom, a finer k-mesh than the energies' moved an energy of adsorption by up to 0.04 eV (2.3%), a wider cell (where the site was the same) by 0.009 eV (0.5%), and more held layers by 0.06 eV (3.7%), where the percentages are of those energies' mean size.", "method": "Plane-wave PAW DFT. rev-vdW-DF2 made the structures and vibrations, from starts that learned potentials proposed, and r²SCAN+rVV10, optB88-vdW and RPBE are single points on those structures. optB88-vdW is close kin to rev-vdW-DF2, so their agreement shows little. RPBE has no dispersion, so it binds large fragments too weakly, to the slab and to each other. A star marks what is adsorbed. Energies are electronic, with no zero-point energy unless they say so. PET-MAD ran with D3 dispersion.", "no_result": "In DFT no start left it on the surface with the layer and the slab whole, and with no bond to a spectator that would count here as another species. That doesn't show that it can't bind.", "run_times": ["a search for a fragment's layers with the learned potential PET-MAD (84 atoms): 1,673 s on 16 vCPUs (AMD EPYC).", "anneals by molecular dynamics, and relaxations with a learned potential, and not DFT (78 atoms): 96 s on one shared H100.", "relaxations with a learned potential, and not DFT, 2 runs (78 to 79 atoms): 2 to 3 s each on one shared H100.", "rev-vdW-DF2 relaxation of a slab, 9 runs (78 to 79 atoms): 61 to 286 s each on 16 vCPUs (AMD EPYC, Intel Xeon).", "rev-vdW-DF2 single point on a slab, with a search for lower electronic states, 2 runs (78 atoms): 14 to 250 s each on 16 vCPUs (AMD EPYC).", "a search for a fragment's poses with the learned potential PET-MAD (65 atoms): 94 s on 16 vCPUs (Intel Xeon).", "a search for a fragment's poses among spectators with the learned potential PET-MAD (79 atoms): 1,434 s on 16 vCPUs (Intel Xeon).", "r²SCAN+rVV10 single point on a slab, with a search for lower electronic states (78 atoms): 113 s on 16 vCPUs (AMD EPYC).", "optB88-vdW single point on a slab, with a search for lower electronic states (78 atoms): 41 s on 16 vCPUs (AMD EPYC).", "RPBE single point on a slab, with a search for lower electronic states (78 atoms): 48 s on 16 vCPUs (AMD EPYC)."]}